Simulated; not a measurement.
{"title": "Diffusion of Br through Ni₂Si, as an interstitial", "series": ["Br in silicides, between the sites", "Light impurities in Ni₂Si, between the sites"], "method": "Plane-wave PAW DFT in VASP 6.6.1, in a neutral periodic cell of the ideal crystal, of fixed size, with no spin–orbit coupling. The supercells have no spin, though PBEsol tested the guest's main structures for a moment. The learned potentials PET-OMat-S 1.0 and PET-MAD-S 1.6 proposed structures and shaped the optimiser's steps, and give none of the values. r²SCAN relaxed them with quicker settings: a coarse 2×2×2 k-mesh, a smearing of 0.2 eV, a cutoff of 400 eV, and softer PAW datasets, some with fewer semicore shells. Those also gave the guest's force constants, by central differences with the host held still. Its final energies are single points at 500 eV, with the recommended or harder datasets, on a 6×6×5 mesh in the coarse mesh's density (Harris's energy), extrapolated from a smearing of 0.1 eV to none. For those each structure was given any symmetry that it had within 0.1 Å, and stretched to those datasets' lattice, which was relaxed at 800 eV. r²SCAN+rVV10, PBEsol and RPBE gave single points at those structures on the coarse mesh, stretched to each one's own lattice (for r²SCAN+rVV10 only to first order, by the pressure), and take r²SCAN's correction for the mesh and its force constants. Each relaxed its own gases and elements.", "search": "Between them the potentials found 55 forms and tried 213 paths. r²SCAN's runs on those that could matter numbered 133 for single points, 12 for relaxations and 23 for searches for saddles. Each new saddle that converged was followed down to its ends. Twenty random cases were searched again, harder and from another seed but with the same potentials. They gave no path that was over 0.02 eV (1%) lower. The guest may push out a host atom that stays near, but the crystal has no other defect. In a real film, grain boundaries are often much faster than the lattice.", "definitions": "A migration barrier is the highest saddle of the lowest path found on which the guest can travel without end in those directions, over its lowest form. Directions are on the conventional cell's three axes. The diffusivity is a lone interstitial's, from harmonic transition-state theory for each hop found, summed over the crystal's network of them. It counts only the guest's own vibrations, and leaves out the host's, tunnelling, recrossing, expansion, melting and changes of phase. The theory fails where a barrier is under a few kT, and an error of 0.1 eV is 0.75 decades at 400 °C. The activation energy and D₀ are those of the tangent to ln D against 1/kT. The permeability is the interstitials' steady flux times a film's thickness, with 1 bar of each named gas on one side and no guest on the other. It assumes a dilute solution, surfaces in equilibrium with the gases, and that no compound of the guest forms, so under a reactive gas it's only a coefficient, to be scaled down to the guest's real activity. A relaxation volume is the defect's swelling of the crystal at a fixed shape: the rise in the cell's pressure times its volume, over the bulk modulus for an even scaling of the perfect crystal. A free crystal's can differ much where the crystal is anisotropic or its atoms shift under pressure, and a small one even in sign. The strain energy is roughly what the even swelling would release, and hasn't been taken off.", "known_errors": "We found no sound measurement for this sort of guest and host, so these values are unchecked. In tests, a still finer mesh moved barriers by up to 0.04 eV (3%) in eight cases, harder datasets at 600 eV by up to 0.01 eV (1%) in six, and a self-consistent density by as much in five. The fine mesh's own correction can be 0.2 eV (about 10%), so the path that the coarse one chose may not be quite the lowest. The cell's size wasn't tested. Relaxation volumes come from the coarse mesh, and were up to 12% off for five interstitials, and probably about 20% for copper's vacancy, though one doubtful test gave 50%. A hop that seemed to lie well under the highest had only one single point, which can miss its top.", "doubts": ["Some of these results are doubtful; see the notes after them."], "host": {"name": "Ni₂Si", "structure": "Co₂Si type", "space_group": "Pnma (62)", "r²SCAN lattice constants, Å": [4.942, 3.697, 7.008], "r²SCAN bulk modulus, under a uniform stretch with no relaxation, GPa": 226, "supercell": "96 sites, about 10 Å or more from their images", "formation energy, eV per atom": {"r²SCAN": -0.54, "r²SCAN+rVV10": -0.55, "PBEsol": -0.63, "RPBE": -0.52}, "r²SCAN mean Bader charges, e": {"Ni": -0.29, "Si": 0.57}}, "traps": "In r²SCAN, the Ni vacancy binds this guest by 2.98 eV. That vacancy isn't a plain one: with the guest a host atom takes another element's site. In r²SCAN, the Si vacancy binds this guest by 5.14 eV. With vacancies in equilibrium, r²SCAN has at most about 10^-23 of the guests as interstitials at 400 °C. So a measured diffusivity would be that much lower, unless the guest moves faster with vacancies, which wasn't calculated. Such traps lower the effective diffusivity, but not the steady permeation by interstitials.", "values": {"migration barrier along [0 1 0], eV": {"static": {"r²SCAN": 0.81, "r²SCAN+rVV10": 0.81, "PBEsol": 0.74, "RPBE": 0.7}, "with zero-point energies": {"r²SCAN": 0.81, "r²SCAN+rVV10": 0.81, "PBEsol": 0.74, "RPBE": 0.71}}, "migration barrier in all three dimensions, eV": {"static": {"r²SCAN": 0.89, "r²SCAN+rVV10": 0.89, "PBEsol": 0.88, "RPBE": 0.8}, "with zero-point energies": {"r²SCAN": 0.89, "r²SCAN+rVV10": 0.89, "PBEsol": 0.88, "RPBE": 0.8}}, "agreement": "r²SCAN, r²SCAN+rVV10, PBEsol and RPBE put the lowest static barrier from 0.70 to 0.81 eV, a spread of 14% of r²SCAN's value.", "diffusivity in the fastest direction": {"direction, in r²SCAN at 400 °C": "along [0 1 0]", "log₁₀ D, with D in m²/s": {"100 °C": {"r²SCAN": -18.4, "r²SCAN+rVV10": -18.4, "PBEsol": -17.3, "RPBE": -16.7}, "400 °C": {"r²SCAN": -13.4, "r²SCAN+rVV10": -13.4, "PBEsol": -12.9, "RPBE": -12.5}, "800 °C": {"r²SCAN": -11.1, "r²SCAN+rVV10": -11.1, "PBEsol": -10.8, "RPBE": -10.5}}, "activation energy at 400 °C, eV": {"r²SCAN": 0.83, "r²SCAN+rVV10": 0.83, "PBEsol": 0.74, "RPBE": 0.71}, "log₁₀ D₀ at 400 °C, with D₀ in m²/s": {"r²SCAN": -7.2, "r²SCAN+rVV10": -7.2, "PBEsol": -7.4, "RPBE": -7.1}}, "diffusivity in the slowest direction": {"direction, in r²SCAN at 400 °C": "along [0 0 1]", "log₁₀ D, with D in m²/s": {"100 °C": {"r²SCAN": -19.0, "r²SCAN+rVV10": -19.1, "PBEsol": -18.7, "RPBE": -17.6}, "400 °C": {"r²SCAN": -13.7, "r²SCAN+rVV10": -13.8, "PBEsol": -13.5, "RPBE": -12.9}, "800 °C": {"r²SCAN": -11.3, "r²SCAN+rVV10": -11.3, "PBEsol": -11.1, "RPBE": -10.8}}, "activation energy at 400 °C, eV": {"r²SCAN": 0.88, "r²SCAN+rVV10": 0.89, "PBEsol": 0.86, "RPBE": 0.78}, "log₁₀ D₀ at 400 °C, with D₀ in m²/s": {"r²SCAN": -7.1, "r²SCAN+rVV10": -7.1, "PBEsol": -7.1, "RPBE": -7.1}}, "log₁₀ of the permeability in the fastest direction, in atoms m⁻¹ s⁻¹": {"under Br₂": {"100 °C": {"r²SCAN": -96.6, "r²SCAN+rVV10": -95.8, "PBEsol": -89.3, "RPBE": -88.5}, "400 °C": {"r²SCAN": -45.9, "r²SCAN+rVV10": -45.5, "PBEsol": -42.0, "RPBE": -41.4}, "800 °C": {"r²SCAN": -22.3, "r²SCAN+rVV10": -22.0, "PBEsol": -19.9, "RPBE": -19.5}}, "under HBr and H₂": {"100 °C": {"r²SCAN": -104.3, "r²SCAN+rVV10": -103.4, "PBEsol": -96.8, "RPBE": -95.3}, "400 °C": {"r²SCAN": -50.4, "r²SCAN+rVV10": -49.9, "PBEsol": -46.3, "RPBE": -45.4}, "800 °C": {"r²SCAN": -25.2, "r²SCAN+rVV10": -24.9, "PBEsol": -22.8, "RPBE": -22.1}}}}, "the lowest form, in r²SCAN": {"form": "The guest is on a site of Si, 0.33 Å from its centre. Site with no atom of its own within 0.7 Å: Ni (2.8 Å from the guest). An atom of Si (2.6 Å from the guest) lies off the sites, or shares one. An atom of Ni (3.5 Å from the guest) lies off the sites, or shares one.", "guest's nearest atoms' distances, Å": {"Ni": [2.29, 2.31, 2.44, 2.45, 2.56, 2.59, 2.65, 2.7, 2.88], "Si": [2.65]}, "guest's Bader charge, e": -0.4, "guest's Bader volume, Å³": 15.6, "quanta of the guest's vibrations, meV": [15, 19, 25], "relaxation volume, Å³": 28.8, "strain energy of the fixed cell, eV": 0.57, "atoms around the guest (x y z from it, Å)": "Ni -1.27 1.84 0.49; Ni 0.88 1.65 -1.35; Ni -0.24 -0.39 2.39; Ni 1.37 1.56 1.30; Ni -0.75 -0.24 -2.44; Ni -1.07 -2.29 0.59; Si 1.47 -2.19 0.25; Ni 2.60 -0.27 -0.44; Ni -2.64 -0.29 -0.45; Ni 0.39 -2.37 -1.58; Si -2.50 -0.30 1.84; Si -2.14 1.56 -1.72; Si 2.70 -0.30 1.92; Si -1.97 -2.15 -1.66; Ni 1.74 -0.29 -2.93; Si 0.27 3.42 -0.01; Ni 1.50 -2.12 2.31"}, "the highest saddle for travel along [0 1 0], in r²SCAN": {"on a hop in which": "the guest moves 1.02 Å", "form": "The guest lies 1.19 Å from the nearest site, which is one of Ni. Site with no atom of its own within 0.7 Å: Ni (1.2 Å from the guest). An atom of Ni (2.2 Å from the guest) lies off the sites, or shares one.", "guest's nearest atoms' distances, Å": {"Ni": [2.17, 2.19, 2.25, 2.51, 2.77], "Si": [2.27, 2.79, 2.82]}, "guest's Bader charge, e": -0.54, "guest's Bader volume, Å³": 15.3, "quanta of the guest's vibrations across the path, meV": [25, 33], "relaxation volume, Å³": 29.4, "strain energy of the fixed cell, eV": 0.6, "atoms around the guest (x y z from it, Å)": "Ni -0.49 -0.57 -2.04; Ni 0.96 -0.87 1.76; Ni -1.65 1.41 0.61; Si 1.59 1.58 0.36; Ni 2.41 -0.63 -0.35; Ni 1.34 1.27 -2.07; Si -2.01 -0.58 1.85; Si -1.70 1.32 -1.81; Ni -1.30 -2.44 0.65; Si 1.14 -2.60 0.28; Ni -2.75 -0.58 -0.53; Ni -0.23 3.08 -1.07; Si -1.62 -2.41 -1.67; Ni 1.28 -2.39 -2.04; Ni -0.65 1.34 3.05; Ni 1.86 1.34 2.57; Ni 0.40 3.16 1.42"}, "the highest saddle for travel in all three dimensions, in r²SCAN": {"on a hop in which": "the guest moves 1.7 Å and an atom of Ni moves 1.06 Å", "form": "The guest lies 1.33 Å from the nearest site, which is one of Ni. Sites with no atom of their own within 0.7 Å: Si (1.3 Å from the guest), Ni (1.3 Å from the guest). An atom of Si (2.2 Å from the guest) lies off the sites, or shares one. An atom of Ni (2.2 Å from the guest) lies off the sites, or shares one.", "guest's nearest atoms' distances, Å": {"Ni": [2.19, 2.21, 2.35, 2.47, 2.51, 2.61], "Si": [2.25, 2.55]}, "guest's Bader charge, e": -0.65, "guest's Bader volume, Å³": 15.5, "quanta of the guest's vibrations, meV": [22, 25, 31], "relaxation volume, Å³": 30.0, "strain energy of the fixed cell, eV": 0.62, "atoms around the guest (x y z from it, Å)": "Ni 0.51 2.01 -0.72; Ni -1.19 -0.73 -1.71; Si -1.27 -0.95 1.59; Ni 1.81 -0.76 1.29; Ni -2.08 1.29 0.27; Ni -0.30 1.21 2.17; Si 2.15 -0.76 -1.16; Ni 0.53 -2.50 -0.50; Si -0.50 1.27 -2.71; Ni 2.99 1.19 0.21; Ni -1.99 -2.63 0.34; Si -0.77 3.12 0.86; Ni 0.04 -2.62 2.10; Ni 0.91 -0.64 -3.19; Si 2.06 1.17 2.49"}, "path": {"about": "These hops can be repeated without end, with any steps between forms that differ by under 0.35 Å, which are taken to have no barrier and aren't listed. Energies here are r²SCAN's with the quicker settings, which can be 0.1 eV or more off, over form A, which is the lowest. A form with no energy wasn't fully relaxed in DFT, and its shape may be a learned potential's.", "forms": {"A": {"energy, eV": 0.0, "form": "The guest is on a site of Si, 0.33 Å from its centre. Site with no atom of its own within 0.7 Å: Ni (2.8 Å from the guest). An atom of Si (2.6 Å from the guest) lies off the sites, or shares one. An atom of Ni (3.5 Å from the guest) lies off the sites, or shares one.", "guest's nearest atoms' distances, Å": {"Ni": [2.29, 2.31, 2.44, 2.45, 2.56, 2.59, 2.65, 2.7, 2.88], "Si": [2.65]}}, "B": {"energy, eV": null, "form": "The guest lies 1.58 Å from the nearest site, which is one of Si. Site with no atom of its own within 0.7 Å: Si (1.6 Å from the guest). An atom of Si (2.3 Å from the guest) lies off the sites, or shares one.", "guest's nearest atoms' distances, Å": {"Ni": [2.21, 2.22, 2.26, 2.32], "Si": [2.27, 2.29]}}}, "hops": [{"from": "A", "to": "B", "top, eV": null, "note": "No saddle was shown to join these forms. The path is a learned potential's or a straight one, which DFT checked only by single points."}, {"from": "B", "to": "B", "in which": "the guest moves 1.91 Å", "top, eV": 0.88}, {"from": "B", "to": "A", "top, eV": null, "note": "No saddle was shown to join these forms. The path is a learned potential's or a straight one, which DFT checked only by single points."}]}, "notes_on_the_results": {"doubts": ["With the lowest interstitial the whole cell distorts (its far half by 0.11 Å), so its energy may depend much on the cell's size.", "The fixed cell holds 0.57 eV of strain with the lowest interstitial, and in a larger one its energy would probably be lower by half of that or more.", "The fixed cell holds 0.60 eV of strain with the highest saddle, and in a larger one its energy would probably be lower by half of that or more.", "With the highest saddle of a further direction the whole cell distorts (its far half by 0.10 Å), so its energy may depend much on the cell's size.", "The fixed cell holds 0.62 eV of strain with the highest saddle of a further direction, and in a larger one its energy would probably be lower by half of that or more.", "At a limiting saddle it's mostly the host's atoms that move, so its prefactor assumes a quantum of 20 meV for them.", "The barrier of a further direction rests on a hop that DFT checked only by single points, as no descent from a saddle confirmed it. Without that hop the quicker settings give 0.96 eV, in place of 0.91."]}, "run_times": ["a perfect crystal, relaxed in r²SCAN in VASP, 4 runs (1 to 12 atoms): 64 to 1,853 s each on 32 vCPUs (AMD EPYC, Intel Xeon).", "a perfect crystal, relaxed in PBEsol in VASP, 3 runs (1 to 12 atoms): 35 to 659 s each on 32 vCPUs (AMD EPYC, Intel Xeon).", "a perfect crystal, relaxed in RPBE in VASP, 3 runs (1 to 12 atoms): 33 to 1,436 s each on 32 vCPUs (AMD EPYC, Intel Xeon).", "a perfect crystal, relaxed in r²SCAN+rVV10 in VASP, 3 runs (1 to 12 atoms): 77 to 718 s each on 32 vCPUs (AMD EPYC, Intel Xeon).", "a reference gas, relaxed in r²SCAN in VASP, with its vibrations, 3 runs (2 atoms): 171 to 225 s each on 16 vCPUs (AMD EPYC).", "a reference gas, relaxed in PBEsol in VASP, with its vibrations, 3 runs (2 atoms): 78 to 195 s each on 16 vCPUs (AMD EPYC).", "a reference gas, relaxed in RPBE in VASP, with its vibrations, 3 runs (2 atoms): 80 to 177 s each on 16 vCPUs (AMD EPYC).", "a reference gas, relaxed in r²SCAN+rVV10 in VASP, with its vibrations, 3 runs (2 atoms): 389 to 766 s each on 16 vCPUs (AMD EPYC).", "single points in r²SCAN and r²SCAN+rVV10 in VASP, with Bader charges by critic2, and r²SCAN's levels on the fine mesh, 9 runs (96 to 97 atoms): 2,961 to 5,814 s each on 32 vCPUs (AMD EPYC, Intel Xeon).", "a PBEsol single point in VASP, on the coarse mesh, 9 runs (96 to 97 atoms): 372 to 805 s each on 16 vCPUs (AMD EPYC, Intel Xeon).", "a RPBE single point in VASP, on the coarse mesh, 9 runs (96 to 97 atoms): 498 to 854 s each on 16 vCPUs (AMD EPYC, Intel Xeon).", "a search for forms and paths with the learned potential PET-OMat-S 1.0, which only proposes structures (97 atoms): 781 s on 8 vCPUs (Intel Xeon).", "a search for forms and paths with the learned potential PET-MAD-S 1.6, which only proposes structures (97 atoms): 1,232 s on 8 vCPUs (Intel Xeon).", "the choice of the next runs, with any further paths from the learned potential PET-OMat-S 1.0, 27 runs: 2 to 407 s each on 4 vCPUs (AMD EPYC, Intel Xeon).", "a r²SCAN single point in VASP, to screen a proposed structure, 133 runs (97 atoms): 415 to 2,121 s each on 16 vCPUs (AMD EPYC, Intel Xeon).", "a r²SCAN relaxation in VASP, with the guest's force constants, 12 runs (97 atoms): 1,037 to 3,478 s each on 32 vCPUs (AMD EPYC, Intel Xeon).", "a r²SCAN search for a saddle in VASP, with the guest's force constants and a descent to its ends, 18 runs (97 atoms): 1,443 to 11,977 s each on 32 vCPUs (AMD EPYC, Intel Xeon).", "a r²SCAN search for a saddle in VASP, from an elastic band, with the guest's force constants and a descent to its ends, 5 runs (97 atoms): 3,077 to 17,234 s each on 32 vCPUs (AMD EPYC, Intel Xeon).", "PBEsol single points in VASP, with and without spin, 2 runs (97 atoms): 1,307 to 1,763 s each on 16 vCPUs (AMD EPYC)."]}